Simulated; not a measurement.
{"material": "P6₃/mcm Ti₅Si₃(10-10) on I4₁/amd In₂S₃(001)", "family": "metals on semiconductors and insulators", "design": {"substrate": "In2S3", "film": "Ti5Si3", "fit": 1}, "method": "One abrupt interface between two stoichiometric slabs in vacuum, at 0 K, with the film strained to the substrate. Indices are on the axes of each space group's standard setting. Each crystal was relaxed beforehand in r²SCAN+rVV10 in VASP. The learned potential PET-MAD ranked its faces and endings, and with D3 chose the arrangement, and but for magnetic metals and some other magnets set the film's thinning and inner displacements and each slab's far face, which DFT holds as they are. r²SCAN+rVV10 in our DFT code (PAW, 480 eV, dipole correction) relaxed up to 6 Å on each side of the interface, and the same atoms of each slab alone, for up to three pairs of endings. The values are those of the pair with the highest work of separation less the cost of its two cuts, which is the potential's less what the bare slabs gain in DFT. Band edges are those of the unstrained bulk crystals in HSE06, plus any spin–orbit shift from r²SCAN in VASP, lined up by the atoms' potentials in each slab's middle, and followed to the interface along any field there.", "check_against_measurements": {"summary": "The barriers were compared with published measurements on 249 pairs, whatever face was measured and with a pair's two barriers related by its measured gap, and were 0.45 eV off for electrons and 0.53 for holes (root mean square), with the largest misses on wide gaps. Their differences between two substrates under one metal beat predicting none, though for electrons only narrowly without the gaps of over 5 eV, but those between two metals on one substrate didn't: they were 0.44 eV off against 0.38, though 70% of those measured at 0.2 eV or more had the right sign. The works were compared with those of 62 pairs, mostly from liquid drops on ceramics or glass and then raised by 28% (the median by which the solid metals' calculated surface energies exceed their liquids' measured surface tensions), and were 0.76 J/m² too high on average, most of all on nitrides, SiC and diamond, and their differences were worse than predicting none (1.04 against 0.54 J/m²). The dipole is unchecked. Where two metals' barriers were calculated to differ by 0.65 eV or more, the measured difference was typically a third of that, so a ranking of metals is the calculation's, and may not hold in real contacts. The 25 electron barriers that were calculated at 0.6 eV or less, with 1.5 eV or more for holes, were 0.5 eV too low on average. About a fifth of the library was added after this comparison: most of its magnets, ordered alloys and semimetals, every crystal of over 24 atoms, and those with Pr, Nd or a noble gas. Eleven electron barriers with those metals, seven of them Cr's, were then 0.77 eV off, or 0.43 without Cr on BN, which was 2.2 eV too low. Three more were stopped unfinished.", "properties": {"electron barrier": {"bar": "missed, with an error in a change of substrate of 0.63 eV, against a bar of 0.40 and 1.31 for predicting no change", "least_change_taken_as_resolved": "0.65 eV"}, "hole barrier": {"bar": "missed, with an error in a change of substrate of 0.80 eV, against a bar of 0.40 and 1.71 for predicting no change", "least_change_taken_as_resolved": "0.8 eV"}}, "failed": {"a barrier's change between two metals on one substrate": "an error of 0.44 eV, against a bar of 0.40 and 0.38 for predicting no change", "work of separation": "an error in a change of 1.04 J/m², against a bar of 0.45 and 0.54 for predicting no change"}}, "known_limit": "Against measurements of liquid metals on crystals with a gap, this method's works of separation did worse than predicting no change. They are those of ideal, clean faces, and can be many times the measured ones, above all on diamond, SiC and nitrides. Our DFT code often warns that a k-mesh, which is shifted off Γ, lacks the crystal's symmetry. For 107 bulk crystals with that warning, the HSE06 gaps were within 0.1 eV of VASP's. Its effect on the slabs is untested.", "warnings": ["Only those faces of In₂S₃ that have small cells were tried, so it may have one of lower energy.", "Nothing tests how far the two crystals would react in time, or whether this interface could be grown. Other faces, endings or oxygen contents can give very different values."], "caution": "Some of these results are doubtful; see the notes after them.", "substrate": {"formula": "In2S3", "space_group": "I4_1/amd", "lattice_lengths_A": [7.643, 7.643, 32.488], "face": "(001)", "cells_in_the_ending": 1, "outer_planes_before_relaxing": "In₂S₄, In at 1.3 Å, In₂S₄ at 2.8 Å", "on_the_relaxed_bare_face": "each element's outermost atom lies at a depth of 0.0 Å for S and 0.6 Å for In", "hse06_gap_eV": 1.93, "r2scan_rvv10_gap_without_spin_orbit_coupling_eV": 1.45, "spin_orbit_coupling_included": true, "bare_ionisation_energy_eV": 6.74, "bare_electron_affinity_eV": 4.81}, "film": {"formula": "Ti5Si3", "space_group": "P6_3/mcm", "lattice_lengths_A": [7.44, 7.44, 5.104], "face": "(10-10)", "cells_in_the_ending": 1, "outer_planes_before_relaxing": "Ti₂, Ti₂ at 0.5 Å, Si₂ at 0.9 Å, Si₂ at 2.3 Å", "on_the_relaxed_bare_face": "each element's outermost atom lies at a depth of 0.0 Å for Ti and 0.3 Å for Si", "note": "The lattice lengths are the unstrained crystal's, and the bare levels the strained film's.", "bare_work_function_eV": 3.72}, "fit": "3 cells of Ti₅Si₃(10-10) on 2 of In₂S₃(001), with [1-210] along [010], in 116.8 Å² and 216 atoms; the film is strained by +2.7% and −0.2% in the plane and −0.9% along its normal", "values": {"electron_barrier_eV": 0.05, "hole_barrier_eV": 1.89, "work_of_separation_J_per_m2": 2.84, "shortest_distance_across_A": 2.33, "interface_dipole_eV": -1.14}, "standard_errors": {"electron_barrier_eV": 0.2, "hole_barrier_eV": 0.2, "interface_dipole_eV": 0.2}, "definitions": {"electron_barrier_eV": "The substrate's conduction edge less the Fermi level.", "hole_barrier_eV": "The Fermi level less the substrate's valence edge.", "work_of_separation_J_per_m2": "The energy to part the interface into two relaxed slabs, with the film still strained.", "shortest_distance_across_A": "The shortest distance between an atom of the substrate and one of the film.", "interface_dipole_eV": "How far joining raises the film's levels against the substrate's, from where a common vacuum level puts them.", "standard_errors": "Rough allowances for tied endings, a field in a slab, charge in r²SCAN's bands or a semimetal's gap on the k-mesh. They aren't statistical, and leave out the method's own error."}, "search": ["the learned potential PET-MAD, with D3's dispersion, relaxed 30 placings of 3 pairs of endings, and has a work of separation of 2.79 J/m² for this one", "In₂S₃ ends, before relaxing and in one cell of its face, in In₂S₄, In at 1.3 Å, In₂S₄ at 2.8 Å", "Ti₅Si₃ ends, before relaxing and in one cell of its face, in Ti₂, Ti₂ at 0.5 Å, Si₂ at 0.9 Å, Si₂ at 2.3 Å"], "other_endings": ["in the same DFT with Ti₅Si₃ ending in Ti₂Si₂, Ti₂ at 1.6 Å, Ti₂ at 2.1 Å, Si₂ at 2.5 Å, which ranks 1.31 J/m² behind: electron barrier −0.01 eV, hole barrier 1.94 eV, dipole −0.85 eV and work of separation 1.55 J/m², with a bare work function of 3.96 eV for Ti₅Si₃ and Si–S nearest across (its joined cell's furthest atom, of In, moved 1.16 Å; less sure, for charge in r²SCAN's own bands, a negative barrier and the start of a reaction or of mixing)", "in the same DFT with Ti₅Si₃ ending in Si₂, Ti₂ at 0.4 Å, Ti₂ at 0.9 Å, Ti₂Si₂ at 2.5 Å, which ranks 1.69 J/m² behind: electron barrier −0.14 eV, hole barrier 2.07 eV, dipole −0.02 eV and work of separation 1.17 J/m², with a bare work function of 4.66 eV for Ti₅Si₃ and Si–S nearest across (its joined cell's furthest atom, of In, moved 0.64 Å; less sure, for charge in r²SCAN's own bands and a negative barrier)"], "bonding": "shortest distance across 2.33 Å (Ti–S, the film's atom first); contacts within 1.17 times their covalent radii and 0.7 Å of both atoms' shortest: Ti–S 17.1 per nm² at 2.33–2.69 Å, Ti–In 6.8 per nm² at 2.77–3.09 Å, Si–In 0.9 per nm² at 2.88 Å", "structure": {"cell_A": [[7.643, 0.0, 0.0], [0.0, 15.285, 0.0], [0.0, 0.0, 48.0]], "symbols": "S S In In S S In S S In In S S In S S In In S S S S In In S S In S S In In S S In S S In In S S S S In In S S In S S In In S S In S S In In S S S S In In S S In S S In In S S In S S In In S S S S In In S S In S S In In S S In S S In In S S S S In In S S In S S In In S S In S S In In S S Ti Ti Si Si Ti Ti Ti Ti Si Si Si Si Ti Ti Ti Ti Ti Ti Si Si Ti Ti Ti Ti Si Si Si Si Ti Ti Ti Ti Ti Ti Si Si Ti Ti Ti Ti Si Si Si Si Ti Ti Ti Ti Ti Ti Si Si Ti Ti Ti Ti Si Si Si Si Ti Ti Ti Ti Ti Ti Si Si Ti Ti Ti Ti Si Si Si Si Ti Ti Ti Ti Ti Ti Si Si Ti Ti Ti Ti Si Si Si Si Ti Ti Ti Ti", "substrate_atoms": 120, "positions_from_the_learned_potential_A": [[2.12, 3.82, 6.55], [5.52, 3.82, 6.55], [3.82, 5.73, 7.11], [3.82, 1.91, 7.12], [5.58, 15.29, 6.99], [2.06, 15.28, 6.99], [7.64, 3.82, 7.88], [3.82, 5.84, 9.64], [3.82, 1.8, 9.64], [5.81, 0.0, 9.53], [1.83, 15.29, 9.53], [0.0, 1.9, 9.53], [7.64, 5.74, 9.53], [3.82, 3.82, 11.02], [5.8, 0.0, 12.09], [1.84, 0.0, 12.09], [0.0, 1.76, 12.22], [0.0, 5.88, 12.22], [1.74, 3.82, 12.36], [5.9, 3.82, 12.36], [7.64, 2.08, 14.84], [7.64, 5.56, 14.84], [2.06, 3.82, 14.98], [5.58, 3.82, 14.98], [3.82, 5.66, 15.12], [3.82, 1.98, 15.12], [0.0, 0.0, 16.19], [1.96, 3.82, 17.63], [5.68, 3.82, 17.63], [3.82, 5.73, 17.66], [3.82, 1.91, 17.66], [5.68, 7.64, 17.69], [1.96, 7.64, 17.69], [0.0, 3.82, 19.14], [3.82, 5.8, 20.21], [3.82, 1.84, 20.21], [5.58, 0.0, 20.34], [2.06, 0.0, 20.34], [0.0, 1.74, 20.49], [0.0, 5.9, 20.49], [5.9, 7.64, 22.96], [1.74, 7.64, 22.96], [7.64, 2.06, 23.11], [7.64, 5.58, 23.11], [1.84, 3.82, 23.24], [5.8, 3.82, 23.24], [3.82, 15.26, 24.31], [0.06, 1.92, 25.72], [0.0, 5.54, 25.93], [1.89, 3.81, 25.74], [5.75, 3.61, 25.74], [4.02, 5.63, 25.96], [3.73, 1.94, 25.95], [1.42, 7.59, 26.55], [2.97, 4.45, 29.01], [5.95, 3.23, 28.5], [5.15, 6.12, 28.2], [4.04, 1.58, 28.57], [6.28, 0.02, 28.64], [1.23, 1.94, 29.05], [2.12, 11.47, 6.55], [5.52, 11.46, 6.55], [3.82, 13.37, 7.11], [3.82, 9.55, 7.12], [5.58, 7.64, 6.99], [2.06, 7.64, 6.99], [7.64, 11.46, 7.88], [3.82, 13.48, 9.64], [3.82, 9.45, 9.64], [5.81, 7.64, 9.53], [1.83, 7.64, 9.53], [0.0, 9.54, 9.53], [7.64, 13.39, 9.53], [3.82, 11.46, 11.02], [5.8, 7.64, 12.09], [1.84, 7.64, 12.09], [0.0, 9.41, 12.22], [0.0, 13.52, 12.22], [1.74, 11.46, 12.36], [5.9, 11.46, 12.36], [7.64, 9.72, 14.84], [7.64, 13.21, 14.84], [2.06, 11.46, 14.98], [5.58, 11.46, 14.98], [3.82, 13.3, 15.12], [3.82, 9.62, 15.12], [0.0, 7.64, 16.19], [1.96, 11.46, 17.63], [5.68, 11.46, 17.63], [3.82, 13.37, 17.66], [3.82, 9.55, 17.66], [5.68, 15.29, 17.69], [1.96, 15.29, 17.69], [0.0, 11.46, 19.14], [3.82, 13.44, 20.21], [3.82, 9.48, 20.21], [5.58, 7.64, 20.34], [2.06, 7.64, 20.34], [0.0, 9.38, 20.49], [0.0, 13.54, 20.49], [5.9, 15.29, 22.96], [1.74, 15.29, 22.96], [7.64, 9.7, 23.11], [7.64, 13.23, 23.11], [1.84, 11.46, 23.24], [5.8, 11.46, 23.24], [3.83, 7.7, 24.39], [7.64, 9.68, 25.86], [7.56, 13.3, 25.74], [1.77, 11.53, 25.69], [5.75, 11.51, 25.84], [3.77, 13.32, 25.95], [3.81, 9.83, 25.95], [0.74, 15.24, 27.19], [1.37, 11.95, 28.94], [5.38, 11.67, 28.74], [2.99, 14.05, 28.3], [3.17, 9.35, 28.38], [5.95, 8.49, 28.52], [1.12, 7.0, 29.11], [0.44, 14.62, 41.4], [3.86, 12.07, 41.4], [3.04, 14.62, 41.44], [1.26, 12.07, 41.45], [5.02, 14.61, 39.88], [6.92, 12.07, 39.88], [2.15, 10.79, 39.33], [2.15, 13.34, 39.33], [4.47, 12.06, 38.98], [7.47, 14.61, 38.98], [3.67, 14.62, 37.6], [0.64, 12.07, 37.6], [5.97, 10.79, 37.24], [5.97, 13.34, 37.24], [3.08, 12.07, 36.69], [1.22, 14.61, 36.69], [4.13, 14.62, 35.12], [0.17, 12.06, 35.13], [6.82, 14.61, 35.12], [5.13, 12.08, 35.12], [1.25, 14.6, 33.61], [3.04, 12.07, 33.64], [5.96, 10.8, 33.0], [5.98, 13.34, 32.97], [0.65, 12.04, 32.66], [3.65, 14.62, 32.64], [7.55, 14.59, 31.31], [4.4, 12.06, 31.36], [2.17, 10.78, 30.89], [2.15, 13.3, 30.94], [7.0, 12.06, 30.38], [4.98, 14.49, 30.4], [0.44, 4.43, 41.4], [3.86, 1.88, 41.4], [3.04, 4.43, 41.44], [1.26, 1.88, 41.45], [5.02, 4.42, 39.88], [6.92, 1.88, 39.88], [2.15, 0.6, 39.33], [2.15, 3.15, 39.33], [4.47, 1.87, 38.98], [7.47, 4.42, 38.98], [3.67, 4.43, 37.6], [0.64, 1.88, 37.6], [5.97, 0.6, 37.24], [5.97, 3.15, 37.24], [3.08, 1.88, 36.69], [1.22, 4.42, 36.69], [4.12, 4.42, 35.12], [0.18, 1.87, 35.1], [6.82, 4.42, 35.11], [5.13, 1.88, 35.11], [1.22, 4.43, 33.57], [3.05, 1.87, 33.61], [5.98, 0.58, 32.97], [5.99, 3.15, 32.98], [0.65, 1.84, 32.61], [3.65, 4.43, 32.64], [7.48, 4.45, 31.27], [4.43, 1.88, 31.39], [2.19, 0.58, 30.82], [2.14, 3.16, 30.9], [6.9, 1.82, 30.31], [5.01, 4.43, 30.38], [0.44, 9.52, 41.4], [3.86, 6.98, 41.4], [3.04, 9.52, 41.44], [1.26, 6.98, 41.45], [5.02, 9.52, 39.88], [6.92, 6.97, 39.88], [2.15, 5.7, 39.33], [2.15, 8.25, 39.33], [4.47, 6.97, 38.98], [7.47, 9.52, 38.98], [3.67, 9.52, 37.6], [0.64, 6.97, 37.6], [5.97, 5.7, 37.24], [5.97, 8.25, 37.24], [3.08, 6.98, 36.69], [1.22, 9.52, 36.69], [4.12, 9.52, 35.12], [0.17, 6.97, 35.12], [6.82, 9.51, 35.12], [5.12, 6.98, 35.12], [1.24, 9.52, 33.6], [3.04, 6.97, 33.61], [5.96, 5.71, 33.0], [5.96, 8.26, 32.98], [0.62, 6.99, 32.64], [3.65, 9.52, 32.65], [7.5, 9.56, 31.3], [4.38, 7.0, 31.32], [2.12, 5.71, 30.87], [2.13, 8.27, 30.9], [6.82, 7.05, 30.4], [5.08, 9.64, 30.42]], "relaxed_positions_A": [[2.12, 3.82, 6.55], [5.52, 3.82, 6.55], [3.82, 5.73, 7.11], [3.82, 1.91, 7.12], [5.58, 15.29, 6.99], [2.06, 15.28, 6.99], [7.64, 3.82, 7.88], [3.82, 5.84, 9.64], [3.82, 1.8, 9.64], [5.81, 0.0, 9.53], [1.83, 15.29, 9.53], [0.0, 1.9, 9.53], [7.64, 5.74, 9.53], [3.82, 3.82, 11.02], [5.8, 0.0, 12.09], [1.84, 0.0, 12.09], [0.0, 1.76, 12.22], [0.0, 5.88, 12.22], [1.74, 3.82, 12.36], [5.9, 3.82, 12.36], [7.64, 2.08, 14.84], [7.64, 5.56, 14.84], [2.06, 3.82, 14.98], [5.58, 3.82, 14.98], [3.82, 5.66, 15.12], [3.82, 1.98, 15.12], [0.0, 0.0, 16.19], [1.96, 3.82, 17.63], [5.68, 3.82, 17.63], [3.82, 5.73, 17.66], [3.82, 1.91, 17.66], [5.68, 7.64, 17.69], [1.96, 7.64, 17.69], [0.0, 3.82, 19.14], [3.82, 5.8, 20.21], [3.82, 1.84, 20.21], [5.58, 0.0, 20.34], [2.06, 0.0, 20.34], [0.0, 1.74, 20.49], [0.0, 5.9, 20.49], [5.9, 7.64, 22.96], [1.74, 7.64, 22.96], [7.64, 2.06, 23.11], [7.64, 5.58, 23.11], [1.84, 3.82, 23.24], [5.8, 3.82, 23.24], [3.82, 15.25, 24.33], [0.06, 1.87, 25.71], [-0.03, 5.54, 25.95], [1.86, 3.78, 25.76], [5.76, 3.55, 25.73], [4.04, 5.56, 25.96], [3.72, 1.93, 25.93], [1.46, 7.54, 26.54], [2.96, 4.47, 29.01], [5.93, 3.21, 28.5], [5.3, 6.03, 28.16], [4.02, 1.56, 28.57], [6.23, -0.08, 28.6], [1.2, 2.02, 29.02], [2.12, 11.47, 6.55], [5.52, 11.46, 6.55], [3.82, 13.37, 7.11], [3.82, 9.55, 7.12], [5.58, 7.64, 6.99], [2.06, 7.64, 6.99], [7.64, 11.46, 7.88], [3.82, 13.48, 9.64], [3.82, 9.45, 9.64], [5.81, 7.64, 9.53], [1.83, 7.64, 9.53], [0.0, 9.54, 9.53], [7.64, 13.39, 9.53], [3.82, 11.46, 11.02], [5.8, 7.64, 12.09], [1.84, 7.64, 12.09], [0.0, 9.41, 12.22], [0.0, 13.52, 12.22], [1.74, 11.46, 12.36], [5.9, 11.46, 12.36], [7.64, 9.72, 14.84], [7.64, 13.21, 14.84], [2.06, 11.46, 14.98], [5.58, 11.46, 14.98], [3.82, 13.3, 15.12], [3.82, 9.62, 15.12], [0.0, 7.64, 16.19], [1.96, 11.46, 17.63], [5.68, 11.46, 17.63], [3.82, 13.37, 17.66], [3.82, 9.55, 17.66], [5.68, 15.29, 17.69], [1.96, 15.29, 17.69], [0.0, 11.46, 19.14], [3.82, 13.44, 20.21], [3.82, 9.48, 20.21], [5.58, 7.64, 20.34], [2.06, 7.64, 20.34], [0.0, 9.38, 20.49], [0.0, 13.54, 20.49], [5.9, 15.29, 22.96], [1.74, 15.29, 22.96], [7.64, 9.7, 23.11], [7.64, 13.23, 23.11], [1.84, 11.46, 23.24], [5.8, 11.46, 23.24], [3.82, 7.65, 24.44], [7.69, 9.65, 25.83], [7.58, 13.32, 25.74], [1.79, 11.54, 25.68], [5.81, 11.47, 25.9], [3.78, 13.31, 25.96], [3.83, 9.84, 25.89], [0.8, 15.22, 27.29], [1.33, 11.96, 28.92], [5.44, 11.54, 28.61], [3.14, 13.96, 28.34], [3.24, 9.38, 28.35], [5.87, 8.46, 28.46], [1.12, 7.06, 29.08], [0.43, 14.64, 41.45], [3.85, 12.09, 41.45], [3.03, 14.64, 41.5], [1.25, 12.09, 41.51], [5.01, 14.63, 39.94], [6.91, 12.09, 39.94], [2.14, 10.81, 39.39], [2.14, 13.36, 39.38], [4.46, 12.08, 39.04], [7.46, 14.63, 39.04], [3.65, 14.64, 37.66], [0.62, 12.09, 37.66], [5.96, 10.81, 37.29], [5.96, 13.36, 37.3], [3.07, 12.09, 36.75], [1.21, 14.63, 36.75], [4.11, 14.64, 35.16], [0.17, 12.09, 35.15], [6.81, 14.63, 35.16], [5.12, 12.09, 35.17], [1.24, 14.62, 33.66], [3.05, 12.08, 33.65], [5.95, 10.83, 33.02], [5.97, 13.36, 33.0], [0.65, 12.07, 32.66], [3.61, 14.64, 32.66], [7.58, 14.61, 31.34], [4.4, 12.1, 31.35], [2.16, 10.8, 30.86], [2.14, 13.3, 30.89], [6.98, 12.06, 30.39], [4.99, 14.62, 30.49], [0.43, 4.45, 41.45], [3.85, 1.9, 41.45], [3.03, 4.45, 41.5], [1.25, 1.9, 41.51], [5.01, 4.44, 39.94], [6.91, 1.9, 39.94], [2.14, 0.62, 39.39], [2.14, 3.17, 39.38], [4.46, 1.89, 39.04], [7.46, 4.44, 39.04], [3.65, 4.45, 37.66], [0.62, 1.9, 37.66], [5.96, 0.62, 37.29], [5.96, 3.17, 37.3], [3.07, 1.9, 36.75], [1.21, 4.44, 36.75], [4.11, 4.44, 35.16], [0.18, 1.89, 35.14], [6.81, 4.44, 35.16], [5.12, 1.89, 35.16], [1.22, 4.44, 33.63], [3.04, 1.89, 33.64], [5.98, 0.6, 32.99], [5.98, 3.17, 33.01], [0.65, 1.85, 32.63], [3.63, 4.44, 32.67], [7.5, 4.49, 31.33], [4.41, 1.91, 31.41], [2.19, 0.61, 30.78], [2.14, 3.19, 30.89], [6.95, 1.82, 30.35], [4.96, 4.44, 30.42], [0.43, 9.54, 41.45], [3.85, 7.0, 41.45], [3.03, 9.54, 41.5], [1.25, 7.0, 41.51], [5.01, 9.54, 39.94], [6.91, 6.99, 39.94], [2.14, 5.72, 39.39], [2.14, 8.27, 39.38], [4.46, 6.99, 39.04], [7.46, 9.54, 39.04], [3.65, 9.54, 37.66], [0.62, 6.99, 37.66], [5.96, 5.72, 37.29], [5.96, 8.27, 37.3], [3.07, 7.0, 36.75], [1.21, 9.54, 36.75], [4.11, 9.54, 35.15], [0.16, 6.99, 35.16], [6.81, 9.54, 35.17], [5.11, 7.0, 35.16], [1.24, 9.54, 33.65], [3.04, 7.0, 33.64], [5.94, 5.73, 33.01], [5.96, 8.28, 33.02], [0.62, 6.99, 32.67], [3.65, 9.53, 32.64], [7.54, 9.59, 31.37], [4.37, 7.04, 31.34], [2.11, 5.74, 30.86], [2.1, 8.28, 30.9], [6.85, 7.04, 30.44], [5.14, 9.66, 30.41]], "largest_force_eV_per_A": 0.068}, "notes_on_the_results": {"warnings": ["The Fermi level has reached r²SCAN's own conduction band, whose carriers hold it back, so the barriers are less sure. The edges are read just behind the relaxed atoms.", "The joined cell has rearranged, moving an atom of S in In₂S₃ by 2.2 Å, and another search could end elsewhere.", "The crystals have begun to react or mix, and the values include that. These atoms have lost at least half of their shortest bonds to their own crystal, and are bonded to the other: 1 In of In₂S₃ (from S to Ti) and 1 S of In₂S₃ (from In to Ti)."]}, "run_times": ["structure search with the learned potential PET-MAD and D3 (216 atoms): 652 s on 16 vCPUs (AMD EPYC).", "r²SCAN+rVV10 potentials and edges of a bulk crystal in our DFT code (40 atoms): 16 s on 16 vCPUs (AMD EPYC).", "HSE06 band edges of a bulk crystal in our DFT code (40 atoms): 16 s on 60 vCPUs (AMD EPYC).", "r²SCAN+rVV10 relaxation of a slab in our DFT code, 7 runs (96 to 216 atoms): 131 to 1,524 s each on 16 vCPUs (Intel Xeon).", "r²SCAN+rVV10 single point of a slab in our DFT code, 5 runs (96 to 216 atoms): 53 to 818 s each on 16 vCPUs (AMD EPYC, Intel Xeon).", "r²SCAN+rVV10 single point of a slab in our DFT code, 2 runs (216 atoms): 277 to 508 s each on 60 vCPUs (Intel Xeon)."]}